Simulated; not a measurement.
{"series": "Thermal ALD on C49-TiSi₂(021) from Ti(N(CH3)2)4", "what_changes": "the co-reactant", "about": "These values are gathered from the members' own records, and the series may have further members that aren't given here. A pair of members is compared in the methods that have both. The methods disagree on it if two put it in opposite orders, each by more than any stated margin, and it's otherwise too close to tell if one is within that margin. Signs are counted likewise. A percentage is null where the mean size is within the margin. Agreement between methods doesn't show that they're right.", "quantities": [{"quantity": "the width of the film's window of self-limited growth up to 400 °C, in K (25 for each temperature in it)", "methods_and_checks": ["Our own mean-field simulations of thermal ALD on one face of the film, every 25 °C from 50 to 650 °C, with rate constants from plane-wave DFT: rev-vdW-DF2's structures and vibrations, and each functional's single points. Doses are 10 Pa of the precursor for 2 s and 100 Pa of each co-reactant for 10 s. optB88-vdW is close kin to rev-vdW-DF2, and RPBE has no dispersion, which can give a molecule a false barrier to landing. The model has only the film's own surface and buries free carbon only where a quantity says so, so it can miss the decomposition that ends a real window. It assumes that by-products never return, so that an uphill cycle can run, that a dose of Si or B limits itself, and that just one layer of a compound film can react in a cycle, and mixes freely. It also assumes that H and a co-reactant's own species don't crowd the precursor's, though in DFT's layers they do. Many windows rest on that, so a note gives rev-vdW-DF2's value with shared crowding where it differs. Each cycle has its own list of steps, whose choice can change a carbon-bearing precursor's growth hundreds of times, and decide whether there is any. A full layer can jam, since a step's products need their whole size in it, which can give a false lack of growth. Growth can be very sensitive to those sizes: making one residue 7% smaller cut one cycle's a hundredfold, and giving fragments that differ only in H their own sizes, in place of one, moved some onsets by over 200 K, in several functionals alike. Growth counts as the film's where it's near its composition, the precursor doesn't go on depositing with its residues, and no one foreign solid stays favoured, with over one atom a nm² of its foreign elements on the face, through all the doses (in unlimited growth, the precursor's) of the last cycle, or of most of the last ones where they swing. One usually is after some dose, so a real film may be impure. Growth doesn't count as self-limited where a longer dose of the precursor, or of a co-reactant with Al or Zn, was found to raise the deposit steeply, to several layers. All four functionals put every checked deposition from a halide, a carbonyl or RuO4 too far uphill, by about half of its enthalpy's mean size, so a lack of growth, or etching, may be false even where they agree. This model missed our pass mark against published processes (70% of each outcome right, and temperatures within 50 K, better than guessing their median and 75% in order). So did an earlier version, whose cases guided its changes. It ran at its own doses, on flat faces, and is fitted to no case, but wasn't built blind to any. Growth counted, self-limited or not, at any temperature that the paper tried, unless one foreign solid stayed favoured. The figures are rev-vdW-DF2's. Its new cases are too few for a pass. Of 6 processes that grew the metal, it grew it in 3, but all of those are just old cases with one more dose. In 6 that grew an oxide or a nitride, it grew no metal, but nothing else either. For 7 precursors, its temperatures of decomposition were a mean 219 K from the published ones (42% of the absolute temperature; +162 K with its sign), or 120 K (23%; +40 K) if their carbon can become graphite, against 85 K for guessing their median. Many of the published ones are only upper bounds, and one is disputed. On the old cases, which are no test of the changes, it grew the metal in 19 of the 24 that did (RPBE in 4, and rev-vdW-DF2 in 2 if every adsorbate crowds every other), and wrongly in 3 of the 11 that didn't. It was off by 78 K (16%; +58 K) in 18 lowest reported temperatures of growth, against 47 K for guessing, and by 267 K (50%; +255 K) in 8 of decomposition, or 126 K (24%; +37 K) with graphite, against 86 K. Temperatures outside 50 to 650 °C count as those ends, and without graphite 9 of the 15 precursors didn't decompose below 650 °C. Most of the processes that grew the metal burn the ligands of Ru, Rh or Ir, and none confirms the model's growth from a chloride, or of a silicide or an aluminide. The model also missed our pass mark on published processes for Co, Cu, Ni, Pt, W and four nitrides, with no silicide or aluminide among them. They were listed beforehand, but the model was then changed after runs on closely related cycles, and a few weren't calculated. In rev-vdW-DF2 it grew the metal in 13 of 15 that did (7 if every adsorbate crowds every other, and 4 in RPBE), though two of those were only a Cu precursor's own decomposition. The count stayed at 13 until more of nitrogen's steps were added, which made it 14, but that came after these results had been seen, so the gain is no test. It grew the metal in just 2 of 12 more that had been set aside as poorer tests. It grew a conducting nitride in 2 of 10 that did, and only from 450 °C. Of 28 that gave an oxide, another nitride or nothing, it wrongly grew the conductor in 11 (4 with that crowding), and nothing in 14. With O₂ or O₃ as the only co-reactant, all 12 processes of Co, Cu, Ni and W really gave oxides, but it gave the metal in 7. It was off by a mean 122 K (23% of the absolute temperature; +89 K with its sign) in 11 lowest reported temperatures of growth, most of all on the nitrides, against 79 K for guessing their median. In 11 temperatures of decomposition, many only bounds and none on Cu or Ni, it was off by 264 K (51%; +264 K), or 135 K (26%; +84 K) with graphite, against 66 K. Those figures count as 650 °C the 2 that didn't grow below that, and the 7 that didn't decompose (1 with graphite)."], "members": [{"member": "Si2Cl6 and then H2", "note": "The precursor's carbon has no sink in the model's main runs, so any that stays shuts the face, and limits the growth by assumption. A lack of deposition by the precursor alone, or a window's upper end, is therefore no sign that it's stable. In the other limit, if its carbon can also become graphite with no barrier, which may be too easy, the precursor alone first goes on depositing at 600 °C in rev-vdW-DF2. Only bare C atoms and chains become graphite, so any other fragments can jam the face, and delay that by over 100 K.", "rev-vdW-DF2": 0.0, "r²SCAN+rVV10": 0.0, "optB88-vdW": 0.0, "RPBE": 0.0}, {"member": "Si2H6", "note": "The precursor's carbon has no sink in the model's main runs, so any that stays shuts the face, and limits the growth by assumption. A lack of deposition by the precursor alone, or a window's upper end, is therefore no sign that it's stable. In the other limit, if its carbon can also become graphite with no barrier, which may be too easy, the precursor alone first goes on depositing at 600 °C in rev-vdW-DF2. Only bare C atoms and chains become graphite, so any other fragments can jam the face, and delay that by over 100 K.", "rev-vdW-DF2": 0.0, "r²SCAN+rVV10": 0.0, "optB88-vdW": 0.0, "RPBE": 0.0}, {"member": "Si3H8", "note": "The precursor's carbon has no sink in the model's main runs, so any that stays shuts the face, and limits the growth by assumption. A lack of deposition by the precursor alone, or a window's upper end, is therefore no sign that it's stable. In the other limit, if its carbon can also become graphite with no barrier, which may be too easy, the precursor alone first goes on depositing at 600 °C in rev-vdW-DF2. Only bare C atoms and chains become graphite, so any other fragments can jam the face, and delay that by over 100 K.", "rev-vdW-DF2": 0.0, "r²SCAN+rVV10": 0.0, "optB88-vdW": 0.0, "RPBE": 0.0}, {"member": "SiCl4 and then H2", "note": "The precursor's carbon has no sink in the model's main runs, so any that stays shuts the face, and limits the growth by assumption. A lack of deposition by the precursor alone, or a window's upper end, is therefore no sign that it's stable. In the other limit, if its carbon can also become graphite with no barrier, which may be too easy, the precursor alone first goes on depositing at 600 °C in rev-vdW-DF2. Only bare C atoms and chains become graphite, so any other fragments can jam the face, and delay that by over 100 K.", "rev-vdW-DF2": 0.0, "r²SCAN+rVV10": 0.0, "optB88-vdW": 0.0, "RPBE": 0.0}, {"member": "SiH2Cl2", "note": "The precursor's carbon has no sink in the model's main runs, so any that stays shuts the face, and limits the growth by assumption. A lack of deposition by the precursor alone, or a window's upper end, is therefore no sign that it's stable. In the other limit, if its carbon can also become graphite with no barrier, which may be too easy, the precursor alone first goes on depositing at 600 °C in rev-vdW-DF2. Only bare C atoms and chains become graphite, so any other fragments can jam the face, and delay that by over 100 K. ", "rev-vdW-DF2": 0.0, "r²SCAN+rVV10": 0.0, "optB88-vdW": 0.0, "RPBE": 0.0}, {"member": "SiH2I2", "note": "The precursor's carbon has no sink in the model's main runs, so any that stays shuts the face, and limits the growth by assumption. A lack of deposition by the precursor alone, or a window's upper end, is therefore no sign that it's stable. In the other limit, if its carbon can also become graphite with no barrier, which may be too easy, the precursor alone first goes on depositing at 600 °C in rev-vdW-DF2. Only bare C atoms and chains become graphite, so any other fragments can jam the face, and delay that by over 100 K. ", "rev-vdW-DF2": 0.0, "r²SCAN+rVV10": 0.0, "optB88-vdW": 0.0, "RPBE": 0.0}, {"member": "SiH3CH3", "note": "The precursor's carbon has no sink in the model's main runs, so any that stays shuts the face, and limits the growth by assumption. A lack of deposition by the precursor alone, or a window's upper end, is therefore no sign that it's stable. In the other limit, if its carbon can also become graphite with no barrier, which may be too easy, the precursor alone first goes on depositing at 600 °C in rev-vdW-DF2. Only bare C atoms and chains become graphite, so any other fragments can jam the face, and delay that by over 100 K.", "rev-vdW-DF2": 0.0, "r²SCAN+rVV10": 0.0, "optB88-vdW": 0.0, "RPBE": 0.0}, {"member": "SiH3Cl", "note": "The precursor's carbon has no sink in the model's main runs, so any that stays shuts the face, and limits the growth by assumption. A lack of deposition by the precursor alone, or a window's upper end, is therefore no sign that it's stable. In the other limit, if its carbon can also become graphite with no barrier, which may be too easy, the precursor alone first goes on depositing at 600 °C in rev-vdW-DF2. Only bare C atoms and chains become graphite, so any other fragments can jam the face, and delay that by over 100 K. Near or below the simulated amounts of SiCl*, DFT's layers rebuild the face or react, so their saturation is unsure, and a real face may go on reacting.", "rev-vdW-DF2": 0.0, "r²SCAN+rVV10": 0.0, "optB88-vdW": 0.0, "RPBE": 0.0}, {"member": "SiH3N(CH3)2", "note": "The precursor's carbon has no sink in the model's main runs, so any that stays shuts the face, and limits the growth by assumption. A lack of deposition by the precursor alone, or a window's upper end, is therefore no sign that it's stable. In the other limit, if its carbon can also become graphite with no barrier, which may be too easy, the precursor alone first goes on depositing at 600 °C in rev-vdW-DF2. Only bare C atoms and chains become graphite, so any other fragments can jam the face, and delay that by over 100 K.", "rev-vdW-DF2": 0.0, "r²SCAN+rVV10": 0.0, "optB88-vdW": 0.0, "RPBE": 0.0}, {"member": "SiH4", "note": "The precursor's carbon has no sink in the model's main runs, so any that stays shuts the face, and limits the growth by assumption. A lack of deposition by the precursor alone, or a window's upper end, is therefore no sign that it's stable. In the other limit, if its carbon can also become graphite with no barrier, which may be too easy, the precursor alone first goes on depositing at 600 °C in rev-vdW-DF2. Only bare C atoms and chains become graphite, so any other fragments can jam the face, and delay that by over 100 K.", "rev-vdW-DF2": 0.0, "r²SCAN+rVV10": 0.0, "optB88-vdW": 0.0, "RPBE": 0.0}, {"member": "SiH4 and then H2", "note": "The precursor's carbon has no sink in the model's main runs, so any that stays shuts the face, and limits the growth by assumption. A lack of deposition by the precursor alone, or a window's upper end, is therefore no sign that it's stable. In the other limit, if its carbon can also become graphite with no barrier, which may be too easy, the precursor alone first goes on depositing at 600 °C in rev-vdW-DF2. Only bare C atoms and chains become graphite, so any other fragments can jam the face, and delay that by over 100 K.", "rev-vdW-DF2": 0.0, "r²SCAN+rVV10": 0.0, "optB88-vdW": 0.0, "RPBE": 0.0}, {"member": "SiHCl3 and then H2", "note": "The precursor's carbon has no sink in the model's main runs, so any that stays shuts the face, and limits the growth by assumption. A lack of deposition by the precursor alone, or a window's upper end, is therefore no sign that it's stable. In the other limit, if its carbon can also become graphite with no barrier, which may be too easy, the precursor alone first goes on depositing at 600 °C in rev-vdW-DF2. Only bare C atoms and chains become graphite, so any other fragments can jam the face, and delay that by over 100 K. Up to 400 °C the film is etched as TiCl4 in only some functionals (325 to 400 °C in rev-vdW-DF2; 375 to 400 °C in optB88-vdW), so that may be their error. Near or below the simulated amounts of Cl*, DFT's layers rebuild the face or react, so their saturation is unsure, and a real face may go on reacting.", "rev-vdW-DF2": 0.0, "r²SCAN+rVV10": 0.0, "optB88-vdW": 0.0, "RPBE": 0.0}], "agreement": {"margin": 25.0, "all methods but RPBE": {"on_each_member's_sign": {"agree": 0, "disagree": 0, "too_close_to_tell": 12}, "on_each_pair's_order": {"agree": 0, "disagree": 0, "too_close_to_tell": 66}}, "all methods": {"on_each_member's_sign": {"agree": 0, "disagree": 0, "too_close_to_tell": 12}, "on_each_pair's_order": {"agree": 0, "disagree": 0, "too_close_to_tell": 66}}, "r²SCAN+rVV10 against rev-vdW-DF2": {"on_each_member's_sign": {"agree": 0, "disagree": 0, "too_close_to_tell": 12}, "on_each_pair's_order": {"agree": 0, "disagree": 0, "too_close_to_tell": 66}, "mean_difference": 0.0, "mean_absolute_difference_as_percent_of_the_mean_size": null, "mean_absolute_difference_in_changes_between_members_as_percent_of_their_mean_size": null}, "optB88-vdW against rev-vdW-DF2": {"on_each_member's_sign": {"agree": 0, "disagree": 0, "too_close_to_tell": 12}, "on_each_pair's_order": {"agree": 0, "disagree": 0, "too_close_to_tell": 66}, "mean_difference": 0.0, "mean_absolute_difference_as_percent_of_the_mean_size": null, "mean_absolute_difference_in_changes_between_members_as_percent_of_their_mean_size": null}, "RPBE against rev-vdW-DF2": {"on_each_member's_sign": {"agree": 0, "disagree": 0, "too_close_to_tell": 12}, "on_each_pair's_order": {"agree": 0, "disagree": 0, "too_close_to_tell": 66}, "mean_difference": 0.0, "mean_absolute_difference_as_percent_of_the_mean_size": null, "mean_absolute_difference_in_changes_between_members_as_percent_of_their_mean_size": null}}}]}